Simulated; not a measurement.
{"series": "Substitutional Cu at the 1/2⟨110⟩ edge dislocation in fcc elements", "what_changes": "the host", "about": "These values are gathered from the members' own records, and the series may have further members that aren't given here. A pair of members is compared in the methods that have both. The methods disagree on it if two put it in opposite orders, each by more than any stated margin, and it's otherwise too close to tell if one is within that margin. Signs are counted likewise. A percentage is null where the mean size is within the margin. Agreement between methods doesn't show that they're right.", "quantities": [{"quantity": "the binding energy at the best place found, in eV (positive for attraction)", "methods_and_checks": ["Plane-wave PAW DFT, on periodic arrays of dislocations 1 to 4 nm apart. PBEsol relaxed the structures, or RPBE those of Fe, Co and Ni, and the other methods are single points. This kind of calculation narrowly missed its check against measurements. r²SCAN gave 9 of 13 bindings within a factor of 1.5 (median error 18%), while H in Al, N in Fe, O in Ta and Ag in Al were 36 to 70% too weak. Differences between like cases had 13 of 16 signs right, but a median error of 53%, where 50% was allowed. That covers only the hosts Al, Fe, Ni, Cu, Ag, Ta and W."], "members": [{"member": "Al", "PBEsol": 0.22, "r²SCAN": 0.23, "RPBE": 0.17}, {"member": "Ni", "RPBE": 0.11, "r²SCAN": 0.15}, {"member": "Rh"}, {"member": "Pd", "PBEsol": 0.13, "RPBE": 0.1}, {"member": "Ag", "PBEsol": 0.16, "r²SCAN": 0.15, "RPBE": 0.13}, {"member": "Ir"}, {"member": "Pt", "PBEsol": 0.04, "r²SCAN": 0.0, "RPBE": 0.01}, {"member": "Au", "PBEsol": 0.11, "r²SCAN": 0.09, "RPBE": 0.07}]}]}